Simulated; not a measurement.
{"title": "Electromigration through the bulk of PtAl: activation energies and diffusion coefficients", "crystal": {"formula": "PtAl", "structure": "B20", "space group": "P2_13 (198)", "r²SCAN conventional cell's edges in Å, and its angles": [4.88, 4.88, 4.88, 90.0, 90.0, 90.0]}, "method": "Plane-wave PAW DFT in our DFT code, in a periodic cell of 128 sites, at the perfect crystal's lattice at 0 K, with no spin–orbit coupling or zero-point energy. The learned potential PET-MAD proposed the starting structures, and gives none of the values. Structures and vibrations are r²SCAN's, without spin, with 0.25 eV of Gaussian smearing and k-points about 0.23 Å⁻¹ apart. Energies are single points on an interpolated mesh that is three times as fine, extrapolated from 0.15 eV of smearing to none, each with a search for lower electronic and magnetic states at 0.32 Å⁻¹. PBEsol and RPBE take those structures, scaled to their own volumes of the crystal. The smooth cutoff's middle is 570 eV in r²SCAN and 360 eV in the others. Each energy is corrected to zero pressure, by r²SCAN's stress and bulk modulus. Saddles are from climbing-image elastic bands, and each carrier counts only the lowest routes that were found.", "lab_check": "This method missed its lab check. The main method differed from the measured values of 12 energies of vacancies' formation and migration by 12% on average; 5 elements' activation energies of self-diffusion by 3% on average; 5 elements' diffusion coefficients at high temperatures by a factor of 6.9 on average (all too low); 7 tracers' activation energies in compounds by 27% on average (5 too high); and 4 tracers' diffusion coefficients in compounds by a factor of 110 on average (all too low). Those are in Al, Co, Cu, Mo, MoSi2, Ni2Si, Ni3Al, NiAl, TiAl and W, and we found no firm value for Ru, Rh or Ir. Only the compounds' tracers were outside our limits. Compounds were taken as exactly stoichiometric, though a slight excess of one element can move their energies by more than these misses.", "our_tests": "In r²SCAN, in five or six crystals of high symmetry, cells of over twice the size moved 24 single defects' formation energies by 2% on average (0.13 eV at most), and 10 vacancies' barriers by 2% (0.08 eV). One of those cells' 9 searches for an interstitial missed its lowest form, by 0.2 eV. Denser k-points moved such energies by under 1% on average, and prefactors by up to threefold. A second search, on another potential, repeated 20 of 20 defects' barriers, and VASP's single points differed on 13 by under 1% on average (0.04 eV at most). A search can still miss a lower form or route. ", "about": "A current moves atoms by biasing their diffusion, and this gives that diffusion through the bulk, from the listed carriers alone. Their walks' count of parallel paths can be threefold off. A narrow line's surfaces and boundaries are usually faster. An activation energy is the slope of an Arrhenius plot at 300 °C, and includes the carrier's formation. An element's D is its drift speed under a unit force on its atoms, times kT. It counts only net transport. Cycles that swap like atoms add nothing to it, so a tracer can diffuse many times faster, with a lower activation energy. The faster element's drift first changes the composition, while a void needs whole formula units to leave, whose D is that with the composition kept. The divacancy has one vacancy of each element, and an antisite's vacancy is on the sites that the antisite has joined. Defects are dilute and in equilibrium, which a real film may be far from at 400 °C or less. All methods take their entropies from r²SCAN's classical harmonic vibrations, with any under 1.0 THz raised to that, and with an even thermal expansion to first order. Electrons' and spins' entropies are left out. A compound's formation energies are effective ones: the slope of the Arrhenius plot of a defect's number at 300 °C, at a fixed composition, which is about zero for the defect that holds an excess. An excess of either element is held in solution, though a real crystal may shed it as another phase. The temperatures stand for a working chip, an accelerated test and the hottest step in making its wiring, at zero pressure. The current's force isn't calculated here.", "carriers that rest as other defects, in r²SCAN": {"Al interstitial": "Al on Pt's site and Pt interstitial"}, "by composition": {"stoichiometric": {"in any direction": {"each carrier's activation energy at its limiting saddle, eV": {"Al vacancy": {"r²SCAN": 2.7, "PBEsol": 2.91, "RPBE": 2.45}, "Pt vacancy": {"r²SCAN": 3.95, "PBEsol": 3.94, "RPBE": 3.5}, "Al antisite with a vacancy": {"r²SCAN": 6.4, "PBEsol": 6.23, "RPBE": 5.68}, "Pt antisite with a vacancy": {"r²SCAN": 4.09, "PBEsol": 4.33, "RPBE": 3.73}, "divacancy": {"r²SCAN": 4.11, "PBEsol": 4.23, "RPBE": 3.65}, "Al interstitial": {"r²SCAN": 5.25, "PBEsol": 5.14, "RPBE": 4.72}, "Pt interstitial": {"r²SCAN": 5.08, "PBEsol": 5.05, "RPBE": 4.57}}, "Al": {"set mainly, in r²SCAN at 300 °C, by the": "Al vacancy", "activation energy, eV": {"r²SCAN": 2.7, "PBEsol": 2.91, "RPBE": 2.45, "spread": "0.47 eV, or 17% of their mean size"}, "r²SCAN prefactor, cm²/s": 0.08, "r²SCAN activation volume, in atoms' volumes": 1.12, "log10 of D, in cm²/s": {"100 °C": {"r²SCAN": -37.5, "PBEsol": -40.4, "RPBE": -34.2, "spread": 6.2}, "300 °C": {"r²SCAN": -24.8, "PBEsol": -26.7, "RPBE": -22.6, "spread": 4.1}, "400 °C": {"r²SCAN": -21.3, "PBEsol": -22.9, "RPBE": -19.4, "spread": 3.5}}}, "Pt": {"set mainly, in r²SCAN at 300 °C, by the": "Pt vacancy", "activation energy, eV": {"r²SCAN": 3.96, "PBEsol": 3.94, "RPBE": 3.5, "spread": "0.46 eV, or 12% of their mean size"}, "r²SCAN prefactor, cm²/s": 1.0, "r²SCAN activation volume, in atoms' volumes": 1.01, "log10 of D, in cm²/s": {"100 °C": {"r²SCAN": -53.3, "PBEsol": -53.1, "RPBE": -47.1, "spread": 6.2}, "300 °C": {"r²SCAN": -34.7, "PBEsol": -34.5, "RPBE": -30.6, "spread": 4.1}, "400 °C": {"r²SCAN": -29.5, "PBEsol": -29.4, "RPBE": -26.1, "spread": 3.4}}}, "whole formula units": {"set mainly, in r²SCAN at 300 °C, by the": "Pt vacancy", "activation energy, eV": {"r²SCAN": 3.96, "PBEsol": 3.94, "RPBE": 3.5, "spread": "0.46 eV, or 12% of their mean size"}, "r²SCAN prefactor, cm²/s": 3.0, "r²SCAN activation volume, in atoms' volumes": 1.01, "log10 of D, in cm²/s": {"100 °C": {"r²SCAN": -53.0, "PBEsol": -52.8, "RPBE": -46.8, "spread": 6.2}, "300 °C": {"r²SCAN": -34.4, "PBEsol": -34.2, "RPBE": -30.3, "spread": 4.1}, "400 °C": {"r²SCAN": -29.2, "PBEsol": -29.1, "RPBE": -25.8, "spread": 3.4}}}}}, "0.2 at.% more Al": {"in any direction": {"each carrier's activation energy at its limiting saddle, eV": {"Al vacancy": {"r²SCAN": 3.91, "PBEsol": 4.06, "RPBE": 3.53}, "Pt vacancy": {"r²SCAN": 2.74, "PBEsol": 2.79, "RPBE": 2.42}, "Al antisite with a vacancy": {"r²SCAN": 2.76, "PBEsol": 2.79, "RPBE": 2.43}, "Pt antisite with a vacancy": {"r²SCAN": 7.73, "PBEsol": 7.78, "RPBE": 6.98}, "divacancy": {"r²SCAN": 4.11, "PBEsol": 4.23, "RPBE": 3.65}, "Al interstitial": {"r²SCAN": 4.04, "PBEsol": 4.0, "RPBE": 3.64}, "Pt interstitial": {"r²SCAN": 6.3, "PBEsol": 6.19, "RPBE": 5.66}}, "Al": {"set mainly, in r²SCAN at 300 °C, by the": "Al antisite with a vacancy", "activation energy, eV": {"r²SCAN": 2.75, "PBEsol": 2.78, "RPBE": 2.42, "spread": "0.36 eV, or 14% of their mean size"}, "r²SCAN prefactor, cm²/s": 8e-06, "r²SCAN activation volume, in atoms' volumes": 0.98, "log10 of D, in cm²/s": {"100 °C": {"r²SCAN": -42.2, "PBEsol": -42.6, "RPBE": -37.8, "spread": 4.8}, "300 °C": {"r²SCAN": -29.3, "PBEsol": -29.5, "RPBE": -26.4, "spread": 3.1}, "400 °C": {"r²SCAN": -25.7, "PBEsol": -25.9, "RPBE": -23.2, "spread": 2.7}}}, "Pt": {"set mainly, in r²SCAN at 300 °C, by the": "Pt vacancy", "activation energy, eV": {"r²SCAN": 2.74, "PBEsol": 2.79, "RPBE": 2.42, "spread": "0.37 eV, or 14% of their mean size"}, "r²SCAN prefactor, cm²/s": 0.005, "r²SCAN activation volume, in atoms' volumes": 1.01, "log10 of D, in cm²/s": {"100 °C": {"r²SCAN": -39.3, "PBEsol": -40.0, "RPBE": -34.9, "spread": 5.1}, "300 °C": {"r²SCAN": -26.4, "PBEsol": -26.8, "RPBE": -23.5, "spread": 3.3}, "400 °C": {"r²SCAN": -22.8, "PBEsol": -23.2, "RPBE": -20.4, "spread": 2.8}}}, "whole formula units": {"set mainly, in r²SCAN at 300 °C, by the": "Al antisite with a vacancy", "activation energy, eV": {"r²SCAN": 2.75, "PBEsol": 2.78, "RPBE": 2.42, "spread": "0.36 eV, or 14% of their mean size"}, "r²SCAN prefactor, cm²/s": 2e-05, "r²SCAN activation volume, in atoms' volumes": 0.98, "log10 of D, in cm²/s": {"100 °C": {"r²SCAN": -41.9, "PBEsol": -42.3, "RPBE": -37.5, "spread": 4.8}, "300 °C": {"r²SCAN": -29.0, "PBEsol": -29.2, "RPBE": -26.1, "spread": 3.1}, "400 °C": {"r²SCAN": -25.4, "PBEsol": -25.6, "RPBE": -22.9, "spread": 2.7}}}}}, "0.2 at.% more Pt": {"in any direction": {"each carrier's activation energy at its limiting saddle, eV": {"Al vacancy": {"r²SCAN": 1.92, "PBEsol": 2.14, "RPBE": 1.75}, "Pt vacancy": {"r²SCAN": 4.73, "PBEsol": 4.72, "RPBE": 4.2}, "Al antisite with a vacancy": {"r²SCAN": 8.73, "PBEsol": 8.57, "RPBE": 7.78}, "Pt antisite with a vacancy": {"r²SCAN": 1.77, "PBEsol": 2.0, "RPBE": 1.63}, "divacancy": {"r²SCAN": 4.11, "PBEsol": 4.23, "RPBE": 3.65}, "Al interstitial": {"r²SCAN": 6.02, "PBEsol": 5.92, "RPBE": 5.42}, "Pt interstitial": {"r²SCAN": 4.31, "PBEsol": 4.27, "RPBE": 3.87}}, "Al": {"set mainly, in r²SCAN at 300 °C, by the": "Al vacancy", "activation energy, eV": {"r²SCAN": 1.88, "PBEsol": 2.12, "RPBE": 1.73, "spread": "0.39 eV, or 20% of their mean size"}, "r²SCAN prefactor, cm²/s": 0.002, "r²SCAN activation volume, in atoms' volumes": 0.83, "log10 of D, in cm²/s": {"100 °C": {"r²SCAN": -28.1, "PBEsol": -31.2, "RPBE": -26.0, "spread": 5.2}, "300 °C": {"r²SCAN": -19.3, "PBEsol": -21.3, "RPBE": -17.9, "spread": 3.4}, "400 °C": {"r²SCAN": -16.9, "PBEsol": -18.5, "RPBE": -15.6, "spread": 2.9}}}, "Pt": {"set mainly, in r²SCAN at 300 °C, by the": "Pt antisite with a vacancy", "activation energy, eV": {"r²SCAN": 1.78, "PBEsol": 2.03, "RPBE": 1.64, "spread": "0.38 eV, or 21% of their mean size"}, "r²SCAN prefactor, cm²/s": 1e-05, "r²SCAN activation volume, in atoms' volumes": 0.81, "log10 of D, in cm²/s": {"100 °C": {"r²SCAN": -28.9, "PBEsol": -32.3, "RPBE": -27.1, "spread": 5.2}, "300 °C": {"r²SCAN": -20.5, "PBEsol": -22.7, "RPBE": -19.3, "spread": 3.4}, "400 °C": {"r²SCAN": -18.2, "PBEsol": -20.1, "RPBE": -17.2, "spread": 2.9}}}, "whole formula units": {"set mainly, in r²SCAN at 300 °C, by the": "Pt antisite with a vacancy", "shares in that control, as d ln D / d ln(the carrier's rate)": {"Al vacancy": 0.44, "Pt antisite with a vacancy": 0.56}, "activation energy, eV": {"r²SCAN": 1.84, "PBEsol": 2.06, "RPBE": 1.67, "spread": "0.39 eV, or 21% of their mean size"}, "r²SCAN prefactor, cm²/s": 5e-05, "r²SCAN activation volume, in atoms' volumes": 0.82, "log10 of D, in cm²/s": {"100 °C": {"r²SCAN": -29.3, "PBEsol": -32.3, "RPBE": -27.1, "spread": 5.2}, "300 °C": {"r²SCAN": -20.5, "PBEsol": -22.6, "RPBE": -19.2, "spread": 3.4}, "400 °C": {"r²SCAN": -18.1, "PBEsol": -19.9, "RPBE": -17.0, "spread": 2.9}}}}}}, "for reference, copper, calculated alike": {"set mainly, in r²SCAN at 300 °C, by the": "Cu vacancy", "activation energy, eV": {"r²SCAN": 1.96, "PBEsol": 2.07, "RPBE": 1.68, "spread": "0.39 eV, or 20% of their mean size"}, "r²SCAN prefactor, cm²/s": 0.05, "r²SCAN activation volume, in atoms' volumes": 0.83, "log10 of D, in cm²/s": {"100 °C": {"r²SCAN": -27.8, "PBEsol": -29.3, "RPBE": -24.1, "spread": 5.2}, "300 °C": {"r²SCAN": -18.6, "PBEsol": -19.5, "RPBE": -16.1, "spread": 3.4}, "400 °C": {"r²SCAN": -16.0, "PBEsol": -16.8, "RPBE": -13.9, "spread": 2.9}}}}